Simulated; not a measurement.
{"series": "Thermal ALD from TiCpCl3 and Al(C2H5)3", "what_changes": "the film or its face", "about": "These values are gathered from the members' own records, and the series may have further members that aren't given here. A pair of members is compared in the methods that have both. The methods disagree on it if two put it in opposite orders, each by more than any stated margin, and it's otherwise too close to tell if one is within that margin. Signs are counted likewise. A percentage is null where the mean size is within the margin. Agreement between methods doesn't show that they're right.", "quantities": [{"quantity": "the lowest temperature at which one dose of the precursor by itself leaves a C atom a nm² in broken ligands, in K", "methods_and_checks": ["Our own mean-field simulations of thermal ALD on one face of the film, every 25 °C from 50 to 650 °C, with rate constants from plane-wave DFT: rev-vdW-DF2's structures and vibrations, and each functional's single points. Doses are 10 Pa of the precursor for 2 s and 100 Pa of each co-reactant for 10 s. optB88-vdW is close kin to rev-vdW-DF2, and RPBE has no dispersion, which can give a molecule a false barrier to landing. The model has only the film's own surface and buries free carbon only where a quantity says so, so it can miss the decomposition that ends a real window. It assumes that by-products never return, so that an uphill cycle can run, that a dose of Si or B limits itself, and that just one layer of a compound film can react in a cycle, and mixes freely. It also assumes that H and a co-reactant's own species don't crowd the precursor's, though in DFT's layers they do. Many windows rest on that, so a note gives rev-vdW-DF2's value with shared crowding where it differs. Each cycle has its own list of steps, whose choice can change a carbon-bearing precursor's growth hundreds of times, and decide whether there is any. A full layer can jam, since a step's products need their whole size in it, which can give a false lack of growth. Growth can be very sensitive to those sizes: making one residue 7% smaller cut one cycle's a hundredfold, and giving fragments that differ only in H their own sizes, in place of one, moved some onsets by over 200 K, in several functionals alike. Growth counts as the film's where it's near its composition, the precursor doesn't go on depositing with its residues, and no one foreign solid stays favoured, with over one atom a nm² of its foreign elements on the face, through all the doses (in unlimited growth, the precursor's) of the last cycle, or of most of the last ones where they swing. One usually is after some dose, so a real film may be impure. Growth doesn't count as self-limited where a longer dose of the precursor, or of a co-reactant with Al or Zn, was found to raise the deposit steeply, to several layers. All four functionals put every checked deposition from a halide, a carbonyl or RuO4 too far uphill, by about half of its enthalpy's mean size, so a lack of growth, or etching, may be false even where they agree. This model missed our pass mark against published processes (70% of each outcome right, and temperatures within 50 K, better than guessing their median and 75% in order). So did an earlier version, whose cases guided its changes. It ran at its own doses, on flat faces, and is fitted to no case, but wasn't built blind to any. Growth counted, self-limited or not, at any temperature that the paper tried, unless one foreign solid stayed favoured. The figures are rev-vdW-DF2's. Its new cases are too few for a pass. Of 6 processes that grew the metal, it grew it in 3, but all of those are just old cases with one more dose. In 6 that grew an oxide or a nitride, it grew no metal, but nothing else either. For 7 precursors, its temperatures of decomposition were a mean 219 K from the published ones (42% of the absolute temperature; +162 K with its sign), or 120 K (23%; +40 K) if their carbon can become graphite, against 85 K for guessing their median. Many of the published ones are only upper bounds, and one is disputed. On the old cases, which are no test of the changes, it grew the metal in 19 of the 24 that did (RPBE in 4, and rev-vdW-DF2 in 2 if every adsorbate crowds every other), and wrongly in 3 of the 11 that didn't. It was off by 78 K (16%; +58 K) in 18 lowest reported temperatures of growth, against 47 K for guessing, and by 267 K (50%; +255 K) in 8 of decomposition, or 126 K (24%; +37 K) with graphite, against 86 K. Temperatures outside 50 to 650 °C count as those ends, and without graphite 9 of the 15 precursors didn't decompose below 650 °C. Most of the processes that grew the metal burn the ligands of Ru, Rh or Ir, and none confirms the model's growth from a chloride, or of a silicide or an aluminide. The model also missed our pass mark on published processes for Co, Cu, Ni, Pt, W and four nitrides, with no silicide or aluminide among them. They were listed beforehand, but the model was then changed after runs on closely related cycles, and a few weren't calculated. In rev-vdW-DF2 it grew the metal in 13 of 15 that did (7 if every adsorbate crowds every other, and 4 in RPBE), though two of those were only a Cu precursor's own decomposition. The count stayed at 13 until more of nitrogen's steps were added, which made it 14, but that came after these results had been seen, so the gain is no test. It grew the metal in just 2 of 12 more that had been set aside as poorer tests. It grew a conducting nitride in 2 of 10 that did, and only from 450 °C. Of 28 that gave an oxide, another nitride or nothing, it wrongly grew the conductor in 11 (4 with that crowding), and nothing in 14. With O₂ or O₃ as the only co-reactant, all 12 processes of Co, Cu, Ni and W really gave oxides, but it gave the metal in 7. It was off by a mean 122 K (23% of the absolute temperature; +89 K with its sign) in 11 lowest reported temperatures of growth, most of all on the nitrides, against 79 K for guessing their median. In 11 temperatures of decomposition, many only bounds and none on Cu or Ni, it was off by 264 K (51%; +264 K), or 135 K (26%; +84 K) with graphite, against 66 K. Those figures count as 650 °C the 2 that didn't grow below that, and the 7 that didn't decompose (1 with graphite)."], "members": [{"member": "Al₃Ti(110)", "note": "None up to 923 K in RPBE. With shared crowding, 548 K. The precursor's carbon has no sink in the model's main runs, so any that stays shuts the face, and limits the growth by assumption. A lack of deposition by the precursor alone, or a window's upper end, is therefore no sign that it's stable. In the other limit, if its carbon can also become graphite with no barrier, which may be too easy, the precursor alone first goes on depositing at 350 °C in rev-vdW-DF2. Only bare C atoms and chains become graphite, so any other fragments can jam the face, and delay that by over 100 K.", "rev-vdW-DF2": 498.0, "r²SCAN+rVV10": 573.0, "optB88-vdW": 548.0}, {"member": "γ-TiAl(110)", "note": "None up to 923 K in RPBE. With shared crowding, 698 K. The precursor's carbon has no sink in the model's main runs, so any that stays shuts the face, and limits the growth by assumption. A lack of deposition by the precursor alone, or a window's upper end, is therefore no sign that it's stable. In the other limit, if its carbon can also become graphite with no barrier, which may be too easy, the precursor alone first goes on depositing at 425 °C in rev-vdW-DF2. Only bare C atoms and chains become graphite, so any other fragments can jam the face, and delay that by over 100 K. Near or below the simulated amounts of C*, DFT's layers rebuild the face or react, so their saturation is unsure, and a real face may go on reacting.", "rev-vdW-DF2": 548.0, "r²SCAN+rVV10": 573.0, "optB88-vdW": 573.0}], "agreement": {"margin": 25.0, "all methods": {"on_each_member's_sign": {"agree": 2, "disagree": 0}, "on_each_pair's_order": {"agree": 0, "disagree": 0, "too_close_to_tell": 1}}, "r²SCAN+rVV10 against rev-vdW-DF2": {"on_each_member's_sign": {"agree": 2, "disagree": 0}, "on_each_pair's_order": {"agree": 0, "disagree": 0, "too_close_to_tell": 1}, "mean_difference": 50.0, "mean_absolute_difference_as_percent_of_the_mean_size": 9.6, "mean_absolute_difference_in_changes_between_members_as_percent_of_their_mean_size": 100.0}, "optB88-vdW against rev-vdW-DF2": {"on_each_member's_sign": {"agree": 2, "disagree": 0}, "on_each_pair's_order": {"agree": 0, "disagree": 0, "too_close_to_tell": 1}, "mean_difference": 37.5, "mean_absolute_difference_as_percent_of_the_mean_size": 7.2, "mean_absolute_difference_in_changes_between_members_as_percent_of_their_mean_size": 50.0}}}, {"quantity": "the lowest temperature at which the precursor by itself goes on depositing if its carbon can also become graphite with no barrier, in K", "methods_and_checks": ["Our own mean-field simulations of thermal ALD on one face of the film, every 25 °C from 50 to 650 °C, with rate constants from plane-wave DFT: rev-vdW-DF2's structures and vibrations, and each functional's single points. Doses are 10 Pa of the precursor for 2 s and 100 Pa of each co-reactant for 10 s. optB88-vdW is close kin to rev-vdW-DF2, and RPBE has no dispersion, which can give a molecule a false barrier to landing. The model has only the film's own surface and buries free carbon only where a quantity says so, so it can miss the decomposition that ends a real window. It assumes that by-products never return, so that an uphill cycle can run, that a dose of Si or B limits itself, and that just one layer of a compound film can react in a cycle, and mixes freely. It also assumes that H and a co-reactant's own species don't crowd the precursor's, though in DFT's layers they do. Many windows rest on that, so a note gives rev-vdW-DF2's value with shared crowding where it differs. Each cycle has its own list of steps, whose choice can change a carbon-bearing precursor's growth hundreds of times, and decide whether there is any. A full layer can jam, since a step's products need their whole size in it, which can give a false lack of growth. Growth can be very sensitive to those sizes: making one residue 7% smaller cut one cycle's a hundredfold, and giving fragments that differ only in H their own sizes, in place of one, moved some onsets by over 200 K, in several functionals alike. Growth counts as the film's where it's near its composition, the precursor doesn't go on depositing with its residues, and no one foreign solid stays favoured, with over one atom a nm² of its foreign elements on the face, through all the doses (in unlimited growth, the precursor's) of the last cycle, or of most of the last ones where they swing. One usually is after some dose, so a real film may be impure. Growth doesn't count as self-limited where a longer dose of the precursor, or of a co-reactant with Al or Zn, was found to raise the deposit steeply, to several layers. All four functionals put every checked deposition from a halide, a carbonyl or RuO4 too far uphill, by about half of its enthalpy's mean size, so a lack of growth, or etching, may be false even where they agree. This model missed our pass mark against published processes (70% of each outcome right, and temperatures within 50 K, better than guessing their median and 75% in order). So did an earlier version, whose cases guided its changes. It ran at its own doses, on flat faces, and is fitted to no case, but wasn't built blind to any. Growth counted, self-limited or not, at any temperature that the paper tried, unless one foreign solid stayed favoured. The figures are rev-vdW-DF2's. Its new cases are too few for a pass. Of 6 processes that grew the metal, it grew it in 3, but all of those are just old cases with one more dose. In 6 that grew an oxide or a nitride, it grew no metal, but nothing else either. For 7 precursors, its temperatures of decomposition were a mean 219 K from the published ones (42% of the absolute temperature; +162 K with its sign), or 120 K (23%; +40 K) if their carbon can become graphite, against 85 K for guessing their median. Many of the published ones are only upper bounds, and one is disputed. On the old cases, which are no test of the changes, it grew the metal in 19 of the 24 that did (RPBE in 4, and rev-vdW-DF2 in 2 if every adsorbate crowds every other), and wrongly in 3 of the 11 that didn't. It was off by 78 K (16%; +58 K) in 18 lowest reported temperatures of growth, against 47 K for guessing, and by 267 K (50%; +255 K) in 8 of decomposition, or 126 K (24%; +37 K) with graphite, against 86 K. Temperatures outside 50 to 650 °C count as those ends, and without graphite 9 of the 15 precursors didn't decompose below 650 °C. Most of the processes that grew the metal burn the ligands of Ru, Rh or Ir, and none confirms the model's growth from a chloride, or of a silicide or an aluminide. The model also missed our pass mark on published processes for Co, Cu, Ni, Pt, W and four nitrides, with no silicide or aluminide among them. They were listed beforehand, but the model was then changed after runs on closely related cycles, and a few weren't calculated. In rev-vdW-DF2 it grew the metal in 13 of 15 that did (7 if every adsorbate crowds every other, and 4 in RPBE), though two of those were only a Cu precursor's own decomposition. The count stayed at 13 until more of nitrogen's steps were added, which made it 14, but that came after these results had been seen, so the gain is no test. It grew the metal in just 2 of 12 more that had been set aside as poorer tests. It grew a conducting nitride in 2 of 10 that did, and only from 450 °C. Of 28 that gave an oxide, another nitride or nothing, it wrongly grew the conductor in 11 (4 with that crowding), and nothing in 14. With O₂ or O₃ as the only co-reactant, all 12 processes of Co, Cu, Ni and W really gave oxides, but it gave the metal in 7. It was off by a mean 122 K (23% of the absolute temperature; +89 K with its sign) in 11 lowest reported temperatures of growth, most of all on the nitrides, against 79 K for guessing their median. In 11 temperatures of decomposition, many only bounds and none on Cu or Ni, it was off by 264 K (51%; +264 K), or 135 K (26%; +84 K) with graphite, against 66 K. Those figures count as 650 °C the 2 that didn't grow below that, and the 7 that didn't decompose (1 with graphite)."], "members": [{"member": "Al₃Ti(110)", "note": "No temperature can be given in RPBE. The precursor's carbon has no sink in the model's main runs, so any that stays shuts the face, and limits the growth by assumption. A lack of deposition by the precursor alone, or a window's upper end, is therefore no sign that it's stable. In the other limit, if its carbon can also become graphite with no barrier, which may be too easy, the precursor alone first goes on depositing at 350 °C in rev-vdW-DF2. Only bare C atoms and chains become graphite, so any other fragments can jam the face, and delay that by over 100 K.", "rev-vdW-DF2": 623.0, "r²SCAN+rVV10": 648.0, "optB88-vdW": 623.0}, {"member": "γ-TiAl(110)", "note": "No temperature can be given in RPBE. With shared crowding, 723 K. The precursor's carbon has no sink in the model's main runs, so any that stays shuts the face, and limits the growth by assumption. A lack of deposition by the precursor alone, or a window's upper end, is therefore no sign that it's stable. In the other limit, if its carbon can also become graphite with no barrier, which may be too easy, the precursor alone first goes on depositing at 425 °C in rev-vdW-DF2. Only bare C atoms and chains become graphite, so any other fragments can jam the face, and delay that by over 100 K. Near or below the simulated amounts of C*, DFT's layers rebuild the face or react, so their saturation is unsure, and a real face may go on reacting.", "rev-vdW-DF2": 698.0, "r²SCAN+rVV10": 773.0, "optB88-vdW": 698.0}], "agreement": {"margin": 25.0, "all methods": {"on_each_member's_sign": {"agree": 2, "disagree": 0}, "on_each_pair's_order": {"agree": 1, "disagree": 0}}, "r²SCAN+rVV10 against rev-vdW-DF2": {"on_each_member's_sign": {"agree": 2, "disagree": 0}, "on_each_pair's_order": {"agree": 1, "disagree": 0}, "mean_difference": 50.0, "mean_absolute_difference_as_percent_of_the_mean_size": 7.6, "mean_absolute_difference_in_changes_between_members_as_percent_of_their_mean_size": 66.7}, "optB88-vdW against rev-vdW-DF2": {"on_each_member's_sign": {"agree": 2, "disagree": 0}, "on_each_pair's_order": {"agree": 1, "disagree": 0}, "mean_difference": 0.0, "mean_absolute_difference_as_percent_of_the_mean_size": 0.0, "mean_absolute_difference_in_changes_between_members_as_percent_of_their_mean_size": 0.0}}}, {"quantity": "the width of the film's window of self-limited growth up to 400 °C, in K (25 for each temperature in it)", "methods_and_checks": ["Our own mean-field simulations of thermal ALD on one face of the film, every 25 °C from 50 to 650 °C, with rate constants from plane-wave DFT: rev-vdW-DF2's structures and vibrations, and each functional's single points. Doses are 10 Pa of the precursor for 2 s and 100 Pa of each co-reactant for 10 s. optB88-vdW is close kin to rev-vdW-DF2, and RPBE has no dispersion, which can give a molecule a false barrier to landing. The model has only the film's own surface and buries free carbon only where a quantity says so, so it can miss the decomposition that ends a real window. It assumes that by-products never return, so that an uphill cycle can run, that a dose of Si or B limits itself, and that just one layer of a compound film can react in a cycle, and mixes freely. It also assumes that H and a co-reactant's own species don't crowd the precursor's, though in DFT's layers they do. Many windows rest on that, so a note gives rev-vdW-DF2's value with shared crowding where it differs. Each cycle has its own list of steps, whose choice can change a carbon-bearing precursor's growth hundreds of times, and decide whether there is any. A full layer can jam, since a step's products need their whole size in it, which can give a false lack of growth. Growth can be very sensitive to those sizes: making one residue 7% smaller cut one cycle's a hundredfold, and giving fragments that differ only in H their own sizes, in place of one, moved some onsets by over 200 K, in several functionals alike. Growth counts as the film's where it's near its composition, the precursor doesn't go on depositing with its residues, and no one foreign solid stays favoured, with over one atom a nm² of its foreign elements on the face, through all the doses (in unlimited growth, the precursor's) of the last cycle, or of most of the last ones where they swing. One usually is after some dose, so a real film may be impure. Growth doesn't count as self-limited where a longer dose of the precursor, or of a co-reactant with Al or Zn, was found to raise the deposit steeply, to several layers. All four functionals put every checked deposition from a halide, a carbonyl or RuO4 too far uphill, by about half of its enthalpy's mean size, so a lack of growth, or etching, may be false even where they agree. This model missed our pass mark against published processes (70% of each outcome right, and temperatures within 50 K, better than guessing their median and 75% in order). So did an earlier version, whose cases guided its changes. It ran at its own doses, on flat faces, and is fitted to no case, but wasn't built blind to any. Growth counted, self-limited or not, at any temperature that the paper tried, unless one foreign solid stayed favoured. The figures are rev-vdW-DF2's. Its new cases are too few for a pass. Of 6 processes that grew the metal, it grew it in 3, but all of those are just old cases with one more dose. In 6 that grew an oxide or a nitride, it grew no metal, but nothing else either. For 7 precursors, its temperatures of decomposition were a mean 219 K from the published ones (42% of the absolute temperature; +162 K with its sign), or 120 K (23%; +40 K) if their carbon can become graphite, against 85 K for guessing their median. Many of the published ones are only upper bounds, and one is disputed. On the old cases, which are no test of the changes, it grew the metal in 19 of the 24 that did (RPBE in 4, and rev-vdW-DF2 in 2 if every adsorbate crowds every other), and wrongly in 3 of the 11 that didn't. It was off by 78 K (16%; +58 K) in 18 lowest reported temperatures of growth, against 47 K for guessing, and by 267 K (50%; +255 K) in 8 of decomposition, or 126 K (24%; +37 K) with graphite, against 86 K. Temperatures outside 50 to 650 °C count as those ends, and without graphite 9 of the 15 precursors didn't decompose below 650 °C. Most of the processes that grew the metal burn the ligands of Ru, Rh or Ir, and none confirms the model's growth from a chloride, or of a silicide or an aluminide. The model also missed our pass mark on published processes for Co, Cu, Ni, Pt, W and four nitrides, with no silicide or aluminide among them. They were listed beforehand, but the model was then changed after runs on closely related cycles, and a few weren't calculated. In rev-vdW-DF2 it grew the metal in 13 of 15 that did (7 if every adsorbate crowds every other, and 4 in RPBE), though two of those were only a Cu precursor's own decomposition. The count stayed at 13 until more of nitrogen's steps were added, which made it 14, but that came after these results had been seen, so the gain is no test. It grew the metal in just 2 of 12 more that had been set aside as poorer tests. It grew a conducting nitride in 2 of 10 that did, and only from 450 °C. Of 28 that gave an oxide, another nitride or nothing, it wrongly grew the conductor in 11 (4 with that crowding), and nothing in 14. With O₂ or O₃ as the only co-reactant, all 12 processes of Co, Cu, Ni and W really gave oxides, but it gave the metal in 7. It was off by a mean 122 K (23% of the absolute temperature; +89 K with its sign) in 11 lowest reported temperatures of growth, most of all on the nitrides, against 79 K for guessing their median. In 11 temperatures of decomposition, many only bounds and none on Cu or Ni, it was off by 264 K (51%; +264 K), or 135 K (26%; +84 K) with graphite, against 66 K. Those figures count as 650 °C the 2 that didn't grow below that, and the 7 that didn't decompose (1 with graphite)."], "members": [{"member": "Al₃Ti(110)", "note": "The precursor's carbon has no sink in the model's main runs, so any that stays shuts the face, and limits the growth by assumption. A lack of deposition by the precursor alone, or a window's upper end, is therefore no sign that it's stable. In the other limit, if its carbon can also become graphite with no barrier, which may be too easy, the precursor alone first goes on depositing at 350 °C in rev-vdW-DF2. Only bare C atoms and chains become graphite, so any other fragments can jam the face, and delay that by over 100 K.", "rev-vdW-DF2": 0.0, "r²SCAN+rVV10": 0.0, "optB88-vdW": 0.0, "RPBE": 0.0}, {"member": "γ-TiAl(110)", "note": "The precursor's carbon has no sink in the model's main runs, so any that stays shuts the face, and limits the growth by assumption. A lack of deposition by the precursor alone, or a window's upper end, is therefore no sign that it's stable. In the other limit, if its carbon can also become graphite with no barrier, which may be too easy, the precursor alone first goes on depositing at 425 °C in rev-vdW-DF2. Only bare C atoms and chains become graphite, so any other fragments can jam the face, and delay that by over 100 K. Near or below the simulated amounts of C*, DFT's layers rebuild the face or react, so their saturation is unsure, and a real face may go on reacting.", "rev-vdW-DF2": 0.0, "r²SCAN+rVV10": 0.0, "optB88-vdW": 0.0, "RPBE": 0.0}], "agreement": {"margin": 25.0, "all methods but RPBE": {"on_each_member's_sign": {"agree": 0, "disagree": 0, "too_close_to_tell": 2}, "on_each_pair's_order": {"agree": 0, "disagree": 0, "too_close_to_tell": 1}}, "all methods": {"on_each_member's_sign": {"agree": 0, "disagree": 0, "too_close_to_tell": 2}, "on_each_pair's_order": {"agree": 0, "disagree": 0, "too_close_to_tell": 1}}, "r²SCAN+rVV10 against rev-vdW-DF2": {"on_each_member's_sign": {"agree": 0, "disagree": 0, "too_close_to_tell": 2}, "on_each_pair's_order": {"agree": 0, "disagree": 0, "too_close_to_tell": 1}, "mean_difference": 0.0, "mean_absolute_difference_as_percent_of_the_mean_size": null, "mean_absolute_difference_in_changes_between_members_as_percent_of_their_mean_size": null}, "optB88-vdW against rev-vdW-DF2": {"on_each_member's_sign": {"agree": 0, "disagree": 0, "too_close_to_tell": 2}, "on_each_pair's_order": {"agree": 0, "disagree": 0, "too_close_to_tell": 1}, "mean_difference": 0.0, "mean_absolute_difference_as_percent_of_the_mean_size": null, "mean_absolute_difference_in_changes_between_members_as_percent_of_their_mean_size": null}, "RPBE against rev-vdW-DF2": {"on_each_member's_sign": {"agree": 0, "disagree": 0, "too_close_to_tell": 2}, "on_each_pair's_order": {"agree": 0, "disagree": 0, "too_close_to_tell": 1}, "mean_difference": 0.0, "mean_absolute_difference_as_percent_of_the_mean_size": null, "mean_absolute_difference_in_changes_between_members_as_percent_of_their_mean_size": null}}}]}